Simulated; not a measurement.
{"formula": "Ti5Sn3B", "space_group": "P6_3/mcm", "property": "Bader charges", "method": {"name": "r²SCAN, with Bader's analysis of the density", "program": "our DFT code", "known_error": "In our tests on over 100 crystals, our DFT code's and VASP's mean charges of an element differed by 0.01 e in the median, and by about 0.3 e at most, in perchlorates, where our DFT code's match a calculation with all the electrons."}, "notes": ["Sites are numbered by element in the order of the structure's list, and are given only where an element's atoms differ by 0.05 e or more.", "A Bader charge is not an oxidation state: in a salt it's usually smaller, and in an alloy it also counts how the atoms share the space.", "Our own script averages the atoms' charges, and gives any maximum of the density on a bond between two like atoms of a non-metal or metalloid to those atoms.", "Electrons between the atoms, as in an electride, count as an atom's unless the density has a maximum there.", "The values leave out spin–orbit coupling."], "structure": {"cell": {"a": 8.088, "c": 5.425}, "sites": [["Ti", "4d", "1/3", "2/3", 0], ["Ti", "6g", 0.2251, 0, 0.25], ["Sn", "6g", 0.6019, 0, 0.25], ["B", "2b", 0, 0, 0]], "relaxed_in": "r²SCAN", "starting_structure": "a guess, made by putting other elements into another crystal's structure, and relaxing or resizing it with learned potentials"}, "values": {"mean_charges_e": {"Ti": 1.19, "Sn": -1.41, "B": -1.7}, "charges_of_unlike_sites_e": {"Ti1": 0.98, "Ti2": 1.32}, "mean_basin_volumes_Å3": {"Ti": 11.5, "Sn": 27.2, "B": 14.4}}, "ground_state": {"method": "r²SCAN", "program": "our DFT code", "energy_above_hull_meV_per_atom": 0, "magnetic_order": "none"}, "run_times": {"this_property": ["Our DFT code, r²SCAN single point with Bader charges (18 atoms, 324 k-points): 35 s on 4 vCPUs (AMD EPYC)."]}}